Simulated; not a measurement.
{"property": "energy of slip along a plane", "host": "CoSi2", "host_structure": "fluorite-type", "slip": "slip by 1/2[1 -1 0] on (1 1 1)", "condition": "−2% of biaxial strain", "series": ["The slip by 1/2[1 -1 0] on (1 1 1) in fluorite-type CoSi2, by biaxial strain"], "definition": "It's the generalised stacking-fault energy: the excess over the perfect crystal, for each unit of area, as the crystal above a plane slips on that below. Its highest value is the unstable fault energy, and isn't a dislocation's Peierls barrier. On the straight path the atoms and the cell relax only along the normal. Its second half mirrors its first. On the free path they also relax sideways, at right angles to the vector. No atom relaxes along the vector, and the plane keeps its smallest cell, so a lower route may exist. Where the plane has unlike gaps between its layers of atoms, the curve is for one of them, which the structure shows. The strain lies in the fault's plane, and the crystal is free along the normal.", "method": "r²SCAN, with plane waves and PAW, in a leaning periodic cell of 21 atoms with no vacuum, and one slip plane in its 22 Å. The learned potential PET-MAD mapped 143 shifts, up to 1.3 Å to either side of the straight path, in the unstrained neutral crystal. Its lowest route gave the free path's starts. The plane waves faded out smoothly about a cutoff of 510 eV, with Gaussian smearing of 0.2 eV, and energies are taken to zero width. It was relaxed on 9×9×2 k-points, and its energy is on 15×15×2. The DFT code's search for lower electronic states ran on each final structure, and included magnetic ones. PBEsol, RPBE and LDA repeated the highest points as single points on r²SCAN's structures, at 390, 390 and 390 eV. The structures were scaled by 0.999 for PBEsol, 1.014 for RPBE and 0.992 for LDA, which brings the pure host to that functional's own volume. There is no spin–orbit coupling, and no vibration or temperature. Neighbours are listed out to 2.81 Å, or to 1.22 times the nearest one's distance if that is more.", "known_errors": "The energy of slip hasn't been checked against measurements. Cells half as long again moved six curves' tops by 0.3% on average. A search on a wider grid, with about four times the points, found no lower unbroken path for any of 20 curves drawn at random. The effect of strain or of carriers hasn't been checked against measurements.", "geometry_r2SCAN": {"vector_in_the_printed_cells_ang": [1.842, -3.19, 0.0], "its_length_ang": 3.684, "gap_between_the_atomic_planes_ang": 1.492}, "straight_path": {"highest_energy_mJ_per_m2": {"r2SCAN": 2251, "PBEsol": 2200, "RPBE": 1907, "LDA": 2309}, "agreement": "The methods agree on the sign. They span 402, or 19% of their mean size.", "its_share_of_the_vector": 0.5, "steepest_slope_r2SCAN_GPa": 18.62, "curve_r2SCAN": {"share_of_the_vector": [0.071, 0.143, 0.214, 0.286, 0.357, 0.429, 0.5], "energy_mJ_per_m2": [123, 467, 855, 1301, 1776, 2126, 2251], "restoring_stress_GPa": [9.64, 15.18, 15.47, 18.48, 16.59, 9.22, 0.0], "expansion_along_the_normal_ang": [-0.01, -0.06, -0.15, -0.16, -0.11, -0.02, 0.05], "shortest_distance_across_the_plane_ang": ["Co–Si 2.33", "Si–Si 2.35", "Si–Si 2.30", "Si–Si 2.27", "Si–Si 2.28", "Si–Si 2.31", "Si–Si 2.33"]}, "at_the_highest_point_r2SCAN": {"on_the_coarser_mesh_mJ_per_m2": 2248, "nearest_inequivalent_atoms": [{"element": "Co", "height_ang": -4.68, "neighbours_ang": "1 Si at 2.257, 3 Si at 2.263, 3 Si at 2.291, 1 Si at 2.322", "bader_charge_e": -1.28}, {"element": "Si", "height_ang": -3.91, "neighbours_ang": "3 Co at 2.263, 1 Co at 2.356, 3 Si at 2.594, 3 Si at 2.676", "bader_charge_e": 0.71}, {"element": "Si", "height_ang": -2.42, "neighbours_ang": "1 Co at 2.257, 3 Co at 2.298, 3 Si at 2.536, 3 Si at 2.594", "bader_charge_e": 0.64}, {"element": "Co", "height_ang": -1.55, "neighbours_ang": "3 Si at 2.187, 3 Si at 2.298, 1 Si at 2.356", "bader_charge_e": -1.24}, {"element": "Si", "height_ang": -1.04, "neighbours_ang": "3 Co at 2.187, 1 Si at 2.334, 3 Si at 2.536", "bader_charge_e": 0.59}, {"element": "Si", "height_ang": 3.91, "neighbours_ang": "3 Co at 2.263, 1 Co at 2.356, 3 Si at 2.594, 3 Si at 2.676", "bader_charge_e": 0.71}], "cell_ang": [[3.684, 0.0, 0.0], [1.842, 3.19, 0.0], [-0.921, -0.532, 21.893]], "atoms_ang": ["Si 0.000 0.000 0.828", "Co 1.842 1.063 1.640", "Si 3.684 2.127 2.467", "Si 1.842 1.063 3.936", "Co 3.684 2.127 4.789", "Si 0.000 0.000 5.561", "Si 3.684 2.127 7.046", "Co 0.000 0.000 7.917", "Si 1.842 1.063 8.428", "Si 2.763 1.595 10.506", "Co 4.605 2.658 11.016", "Si 0.921 0.532 11.888", "Si 4.605 2.658 13.373", "Co 0.921 0.532 14.145", "Si 2.763 1.595 14.998", "Si 0.921 0.532 16.467", "Co 2.763 1.595 17.294", "Si 4.605 2.658 18.106", "Si 2.763 1.595 19.600", "Co 4.605 2.658 20.413", "Si 0.921 0.532 21.226"]}}, "free_path": {"highest_energy_mJ_per_m2": {"r2SCAN": 1832, "PBEsol": 1626, "RPBE": 1508, "LDA": 1757}, "agreement": "The methods agree on the sign. They span 324, or 19% of their mean size.", "its_share_of_the_vector": 0.5, "curve_r2SCAN": {"share_of_the_vector": [0.071, 0.143, 0.214, 0.286, 0.357, 0.429, 0.5, 0.571, 0.643, 0.714, 0.786, 0.857, 0.929], "energy_mJ_per_m2": [116, 372, 497, 728, 1183, 1646, 1832, 1646, 1183, 728, 497, 372, 116], "restoring_stress_GPa": [8.69, 7.11, 5.49, 13.63, 19.56, 13.61, 0.0, -13.61, -19.56, -13.63, -5.49, -7.11, -8.69], "expansion_along_the_normal_ang": [-0.01, -0.11, -0.25, -0.3, -0.29, -0.24, -0.2, -0.24, -0.29, -0.3, -0.25, -0.11, -0.01], "move_to_the_side_ang": [0.05, 0.23, 0.4, 0.48, 0.5, 0.49, 0.47, 0.49, 0.5, 0.48, 0.4, 0.23, 0.05], "shortest_distance_across_the_plane_ang": ["Si–Co 2.33", "Si–Co 2.35", "Si–Co 2.35", "Si–Si 2.39", "Si–Si 2.36", "Si–Si 2.36", "Si–Si 2.37", "Si–Si 2.36", "Si–Si 2.36", "Si–Si 2.39", "Si–Co 2.35", "Si–Co 2.35", "Si–Co 2.33"]}, "at_the_highest_point_r2SCAN": {"on_the_coarser_mesh_mJ_per_m2": 1831, "nearest_inequivalent_atoms": [{"element": "Co", "height_ang": -4.54, "neighbours_ang": "1 Si at 2.235, 3 Si at 2.262, 3 Si at 2.297, 1 Si at 2.329", "bader_charge_e": -1.26}, {"element": "Si", "height_ang": -3.77, "neighbours_ang": "3 Co at 2.262, 1 Co at 2.434, 2 Si at 2.580, 1 Si at 2.588, 3 Si at 2.684", "bader_charge_e": 0.66}, {"element": "Si", "height_ang": -2.31, "neighbours_ang": "1 Co at 2.235, 2 Co at 2.330, 1 Co at 2.351, 2 Si at 2.552, 3 Si at 2.580, 1 Si at 2.588", "bader_charge_e": 0.57}, {"element": "Co", "height_ang": -1.34, "neighbours_ang": "1 Si at 2.140, 2 Si at 2.193, 2 Si at 2.330, 1 Si at 2.351, 1 Si at 2.434, 1 Co at 2.746", "bader_charge_e": -1.22}, {"element": "Si", "height_ang": -0.88, "neighbours_ang": "1 Co at 2.140, 2 Co at 2.193, 1 Si at 2.374, 2 Si at 2.552, 1 Si at 2.579", "bader_charge_e": 0.67}, {"element": "Si", "height_ang": 0.88, "neighbours_ang": "1 Co at 2.140, 2 Co at 2.194, 1 Si at 2.374, 2 Si at 2.552, 1 Si at 2.579", "bader_charge_e": 0.67}], "cell_ang": [[3.684, 0.0, 0.0], [1.842, 3.19, 0.0], [-0.515, -0.297, 21.644]], "atoms_ang": ["Si 0.029 0.017 0.863", "Co 1.871 1.080 1.673", "Si 3.712 2.143 2.505", "Si 1.870 1.080 3.967", "Co 3.712 2.143 4.834", "Si 0.027 0.016 5.604", "Si 3.705 2.139 7.069", "Co 0.035 0.020 8.038", "Si 1.845 1.065 8.496", "Si 3.222 1.860 10.259", "Co 5.033 2.906 10.716", "Si 1.362 0.786 11.685", "Si 5.040 2.910 13.150", "Co 1.356 0.783 13.920", "Si 3.197 1.846 14.788", "Si 1.355 0.782 16.249", "Co 3.197 1.846 17.081", "Si 5.039 2.909 17.892", "Si 3.197 1.846 19.387", "Co 5.039 2.909 20.199", "Si 1.355 0.782 21.011"]}}, "perfect_crystal_r2SCAN": {"space_group": "Fm-3m (225)", "unstrained_cell_to_which_the_indices_refer": {"a_ang": 5.316, "b_ang": 5.316, "c_ang": 5.316, "alpha": 90.0, "beta": 90.0, "gamma": 90.0}, "bulk_modulus_at_fixed_shape_and_sites_GPa": 197, "stress_xx_yy_zz_GPa_tension_positive": [-7.4, -7.4, -0.1], "atoms": [{"element": "Si", "neighbours_ang": "3 Co at 2.277, 1 Co at 2.307, 3 Si at 2.598, 3 Si at 2.679", "bader_charge_e": 0.63}, {"element": "Co", "neighbours_ang": "6 Si at 2.277, 2 Si at 2.307", "bader_charge_e": -1.26}]}, "run_times": ["r²SCAN relaxation of the perfect crystal, in the DFT code (3 atoms): 17 s on 8 vCPUs (AMD EPYC).", "a search of paths of slip on the learned potential PET-MAD (12 atoms): 32 s on 16 vCPUs (AMD EPYC).", "r²SCAN single points of the perfect crystal, in the DFT code (21 atoms): 709 s on 8 vCPUs (Intel Xeon).", "r²SCAN relaxations and single points along a slip, in the DFT code, 3 runs (21 atoms): 716 to 5,642 s each on 16 vCPUs (AMD EPYC, Intel Xeon).", "PBEsol search for the perfect crystal's volume, in the DFT code (3 atoms): 5 s on 8 vCPUs (AMD EPYC).", "PBEsol single points on r²SCAN's structures, in the DFT code (21 atoms): 114 s on 16 vCPUs (Intel Xeon).", "RPBE search for the perfect crystal's volume, in the DFT code (3 atoms): 7 s on 8 vCPUs (AMD EPYC).", "RPBE single points on r²SCAN's structures, in the DFT code (21 atoms): 245 s on 16 vCPUs (Intel Xeon).", "LDA search for the perfect crystal's volume, in the DFT code (3 atoms): 8 s on 8 vCPUs (AMD EPYC).", "LDA single points on r²SCAN's structures, in the DFT code (21 atoms): 334 s on 16 vCPUs (Intel Xeon)."]}